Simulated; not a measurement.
{"title": "Diffusion of Ni through hexagonal NbN, as an interstitial", "series": ["Guests in hexagonal NbN, between the sites", "Ni in conducting nitrides, between the sites"], "method": "Plane-wave PAW DFT in our DFT code, in a neutral periodic cell of the ideal crystal, of fixed size, at 0 K, with no zero-point energy or spin–orbit coupling. The learned potentials PET-MAD-S 1.6 and PET-OMat-S 1.0 proposed starting structures, and give none of the values. r²SCAN relaxed them with quicker settings: a 2×2×2 k-mesh, a smearing of 0.2 eV, coarser grids, larger cores for a host's late metals, and plane waves that fade out around 390 eV. r²SCAN's energies are single points at those structures, on a 6×6×6 mesh (interpolated from a coarser one) with that cutoff at 510 eV and a search for lower electronic and magnetic states, and are extrapolated from a smearing of 0.1 eV to none. PBEsol, RPBE and optB86b-vdW gave single points on the coarse mesh, with spin only where r²SCAN has moments and with those structures stretched to each one's own lattice, and take r²SCAN's correction for the mesh. ", "search": "As the barrier was high, each potential led a search of its own. In the one that is kept, the potential found 7 forms and tried 55 paths between them. Over both, r²SCAN made 33 relaxations, screened the saddles that could matter by single points, and made 17 climbing-image elastic bands, from bent starts. No saddle's vibrations were calculated. The search lets the guest push out a host atom that stays near, but adds no other defect to the ideal crystal. This is diffusion through the perfect lattice, while in a real film grain boundaries are often much faster.", "definitions": "The migration barrier is the highest saddle of the lowest path found on which the guest can travel without end, over the defect's lowest form. The highest saddle over the guest's own element is the solution energy plus the barrier. The guest comes from face-centred cubic Ni, whose atoms' moments, in μB, are 0.7 in r²SCAN, 0.6 in PBEsol, 0.7 in RPBE and 0.6 in optB86b-vdW. A relaxation volume is by how much the defect would swell the crystal at a fixed shape (which the bulk modulus also assumes), and directions are on the conventional cell's three axes.", "known_errors": "Interstitials' barriers in compounds haven't been checked against measurements. In tests, a final mesh 1.6 times as dense moved 9 barriers by 0.01 eV on average (0.4% of their size, and 0.03 eV at most), and 21 vacancies' formation energies by 0.03 eV on average (1.4% of their size, and 0.13 eV at most). Cells of twice the size moved 14 barriers by 0.09 eV on average (3.0% of their size, and 0.39 eV at most), and 12 vacancies' formation energies by 0.07 eV on average (2.3% of their size, and 0.29 eV at most). VASP in our DFT code's place moved 7 barriers by 0.01 eV on average (0.3% of their size, and 0.02 eV at most), and 4 vacancies' formation energies by 0.01 eV on average (0.3% of their size, and 0.02 eV at most). The search can miss a lower path or form. Of 53 routes that a test searched again, twice as hard and with other potentials, 4 ended with a saddle or a resting form over 0.1 eV lower, and 2 with one that much higher, by up to 23% of the barrier. ", "host": {"name": "hexagonal NbN", "structure": "WC type", "space_group": "P-6m2 (187)", "r²SCAN lattice constants, Å": [2.953, 2.953, 2.876], "r²SCAN bulk modulus, GPa": 332, "supercell": "128 sites, at least 11.5 Å from their images", "formation energy, eV per atom": {"r²SCAN": -1.33, "PBEsol": -1.33, "RPBE": -0.95, "optB86b-vdW": -1.34}, "r²SCAN mean Bader charges, e": {"Nb": 1.59, "N": -1.59}, "r²SCAN chemical potentials, in eV from the pure elements'": {"Nb-rich": {"Nb": 0.0, "N": -2.66}, "N-rich": {"Nb": -2.66, "N": 0.0}}}, "values": {"migration barrier, eV": {"r²SCAN": 4.03, "PBEsol": 3.89, "RPBE": 3.61, "optB86b-vdW": 3.8}, "solution energy, eV": {"r²SCAN": 5.89, "PBEsol": 5.76, "RPBE": 5.75, "optB86b-vdW": 5.78}, "highest saddle over the guest's own element, eV": {"r²SCAN": 9.92, "PBEsol": 9.65, "RPBE": 9.36, "optB86b-vdW": 9.58}, "directions": "That barrier is for travel within the (0 0 1) plane or any equivalent.", "migration barrier in all three dimensions (an upper bound), eV": {"r²SCAN": 4.04, "PBEsol": 4.11, "RPBE": 3.78, "optB86b-vdW": 3.99}, "agreement": "r²SCAN, PBEsol, RPBE and optB86b-vdW put the migration barrier from 3.61 to 4.03 eV, a spread of 10% of r²SCAN's value."}, "rates": {"about": "Each is log₁₀ of a rate in s⁻¹, as ν exp(−E/kT) with that functional's energy. ν is 6.2 THz, the frequency in a sine-shaped well of the limiting hop's r²SCAN height, length and mass. That leaves out the entropy and the number of equivalent hops, which can add two or more decades, and an error of 0.1 eV is 0.75 decades at 400 °C.", "one interstitial's passages over the highest saddle": {"100 °C": {"r²SCAN": -41.6, "PBEsol": -39.7, "RPBE": -36.0, "optB86b-vdW": -38.5}, "400 °C": {"r²SCAN": -17.4, "PBEsol": -16.3, "RPBE": -14.3, "optB86b-vdW": -15.6}, "800 °C": {"r²SCAN": -6.1, "PBEsol": -5.5, "RPBE": -4.2, "optB86b-vdW": -5.0}}}, "the lowest form, in r²SCAN": {"form": "The guest lies off the sites, 1.7 Å from the nearest.", "guest's nearest atoms' distances, Å": {"N": [1.85, 1.85, 1.85], "Nb": [2.35, 2.35, 2.35, 2.35, 2.35, 2.35]}, "guest's Bader charge, e": -0.24, "guest's Bader volume, Å³": 8.8, "guest's moment, μB": 0.25, "relaxation volume, Å³": 13.5, "atoms around the guest (x y z from it, Å)": "N 0.00 -1.85 0.00; N 1.60 0.93 0.00; N -1.60 0.93 0.00; Nb 1.57 -0.91 -1.49; Nb -1.57 -0.91 -1.49; Nb 0.00 1.81 -1.49; Nb 1.57 -0.91 1.50; Nb 0.00 1.81 1.50; Nb -1.57 -0.91 1.50; N 1.49 0.86 -2.88; N 0.00 -1.72 -2.88; N -1.49 0.86 -2.88; N 1.49 0.86 2.89; N 0.00 -1.72 2.89; N -1.49 0.86 2.89; N 2.97 -1.72 0.00; N -2.98 -1.72 0.00; N 0.00 3.44 0.00"}, "the highest saddle, in r²SCAN": {"on a hop in which": "the guest moves 2.95 Å", "guest's nearest atoms' distances, Å": {"N": [1.64], "Nb": [2.09, 2.09]}, "guest's Bader charge, e": -0.09, "guest's Bader volume, Å³": 9.9, "guest's moment, μB": 0.0, "relaxation volume, Å³": 17.2, "atoms around the guest (x y z from it, Å)": "N 1.42 -0.82 0.00; Nb -1.03 0.60 -1.72; Nb -1.03 0.59 1.72; N -2.32 -0.36 0.00; N -0.85 2.19 0.00; Nb 0.71 -2.13 -1.46; Nb 2.20 0.45 -1.46; Nb 0.71 -2.13 1.46; Nb 2.20 0.45 1.46; N 0.67 -0.39 -2.92; N 0.67 -0.39 2.93; N -0.79 -2.95 0.00; N 2.16 2.16 0.00; Nb -2.28 -2.09 -1.44; Nb 0.67 3.02 -1.44; Nb -2.28 -2.09 1.44; Nb 0.67 3.02 1.44"}, "path": {"about": "Energies here are r²SCAN's with the quicker settings, over form A, which is the lowest with the final ones. These hops can be repeated without end, and each round advances the guest by 2.95 Å along [1 1 0] on average.", "forms": {"A": {"energy, eV": 0.0, "form": "The guest lies off the sites, 1.7 Å from the nearest."}}, "hops": [{"from": "A", "to": "A", "in which": "the guest moves 2.95 Å", "top, eV": 4.01}]}, "run_times": ["r²SCAN relaxation of the perfect supercell, in our DFT code (128 atoms): 78 s on 16 vCPUs (AMD EPYC).", "r²SCAN single points at the full cutoff, on the fine mesh with a search for lower electronic states, and on the coarse mesh, in our DFT code, 4 runs (128 to 129 atoms): 542 to 1,573 s each on 16 vCPUs (AMD EPYC).", "single points in PBEsol, RPBE, optB86b-vdW, in our DFT code, 2 runs (128 to 129 atoms): 111 to 1,811 s each on 8 vCPUs (AMD EPYC).", "relaxations of a reference crystal or molecule in each functional, in our DFT code, 8 runs (1 to 2 atoms): 7 to 19 s each on 8 vCPUs (AMD EPYC).", "a search for forms and paths with the learned potential PET-OMat-S 1.0, which only proposes structures (129 atoms): 713 s on 8 vCPUs (Intel Xeon).", "a stretch of the search for the lowest path, which is many r²SCAN relaxations and elastic bands, in our DFT code, 5 runs (129 atoms): 1,087 to 3,894 s each on 16 vCPUs (AMD EPYC, Intel Xeon).", "a search for forms and paths with the learned potential PET-MAD-S 1.6, which only proposes structures (129 atoms): 2,684 s on 8 vCPUs (AMD EPYC).", "single points in HSE06, in our DFT code (129 atoms): 98 s on one H100."]}